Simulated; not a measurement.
{"formula": "Ta2O3(SeO3)2", "space_group": "P2_1/c", "property": "elastic stiffness", "method": {"name": "r²SCAN, from the stresses under strains of about 1% with the atoms relaxed, at 0 K", "program": "dft", "known_error": "In our tests of r²SCAN on semiconductors and insulators without moments, the bulk modulus was typically 6% from the measured one (167 crystals), and the shear modulus 4%, mostly too high (57)."}, "notes": ["The constants are the independent ones, in Voigt's notation, with x along a and y in the plane of a and b.", "The first three moduli are a polycrystal's, as Hill's means of Reuss's and Voigt's bounds, and they give the sound speeds and the Debye temperature. The hydrostatic bulk modulus is a single crystal's, in the limit of zero pressure. The minimum conductivity is Cahill's estimate of what vibrations alone would carry in the same solid fully disordered, at high temperature, and isn't the crystal's.", "An elastically stable crystal can still have unstable vibrations.", "The values leave out spin–orbit coupling.", "The remaining notes are on the crystal's structure and ground state.", "In a wide-gap oxide of Ti, V, Nb, Ta, Mo or W, the gap in r²SCAN is typically 0 to 15% below the measured edge of absorption, by our tests."], "values": {"bulk_modulus_GPa": 65.3, "shear_modulus_GPa": 36.6, "young_modulus_GPa": 92.4, "poisson_ratio": 0.26, "elastically_stable": true, "elastic_constants_GPa": {"C11": 112, "C12": 42.7, "C13": 41.4, "C22": 94.6, "C23": 51.0, "C33": 113, "C44": 47.3, "C55": 52.8, "C66": 28.8, "C15": -4.2, "C25": -3.7, "C35": -2.8, "C46": 3.3}, "density_g_per_cm3": 5.85, "hydrostatic_bulk_modulus_GPa": 65.0, "bulk_modulus_bounds_GPa": [65.0, 65.5], "shear_modulus_bounds_GPa": [35.0, 38.1], "universal_anisotropy_index": 0.44, "bulk_over_shear_modulus": 1.79, "young_moduli_along_x_y_z_GPa": [89.1, 65.5, 81.5], "linear_compressibilities_along_x_y_z_per_TPa": [5.06, 5.99, 4.33], "longitudinal_sound_speed_km_per_s": 4.42, "transverse_sound_speed_km_per_s": 2.5, "mean_sound_speed_km_per_s": 2.78, "debye_temperature_K": 339, "minimum_lattice_thermal_conductivity_W_per_m_K": 0.88}, "structure": {"cell": {"a": 7.194, "b": 7.455, "c": 14.436, "beta": 103.2}, "sites": [["Ta", "4e", 0.0529, 0.2032, 0.9317], ["Ta", "4e", 0.3712, 0.0035, 0.6011], ["Se", "4e", 0.1443, 0.6169, 0.8114], ["Se", "4e", 0.443, 0.0674, 0.8367], ["O", "2a", 0, 0, 0], ["O", "2d", 0.5, 0, 0.5], ["O", "4e", 0.0952, 0.5863, 0.6916], ["O", "4e", 0.1201, 0.0972, 0.3474], ["O", "4e", 0.1667, 0.6631, 0.0552], ["O", "4e", 0.2175, 0.1989, 0.5433], ["O", "4e", 0.2842, 0.0601, 0.9066], ["O", "4e", 0.2914, 0.0481, 0.726], ["O", "4e", 0.3861, 0.6433, 0.8283], ["O", "4e", 0.4833, 0.21, 0.3338]], "relaxed_in": "r²SCAN", "starting_structure": "a guess, made by putting other elements into another crystal's structure, and relaxing or resizing it with learned potentials"}, "ground_state": {"method": "r²SCAN", "program": "dft", "energy_above_hull_meV_per_atom": 0, "magnetic_order": "none"}, "run_times": {"this_property": ["r²SCAN relaxation in a fixed cell for the elastic constants, 9 runs (52 atoms, 24 k-points): from 63 s to 2.7 min (both of those: 7 steps) on 16 vCPUs (Intel Xeon), summing to 15 min."]}}